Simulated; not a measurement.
{"material": "P6₃/mmc YCuO₂(10-10) on P4/n SrBr₂(100)", "family": "junctions of semiconductors and insulators", "design": {"substrate": "SrBr2", "film": "YCuO2", "fit": 1}, "method": "One abrupt interface between two stoichiometric slabs in vacuum, at 0 K, with the film strained to the substrate. Indices are on the axes of each space group's standard setting. Each crystal was relaxed beforehand in r²SCAN+rVV10 in VASP. The learned potential PET-MAD ranked its faces and endings, and with D3 chose the arrangement, and but for magnetic metals and some other magnets set the film's thinning and inner displacements and each slab's far face, which DFT holds as they are. r²SCAN+rVV10 in our DFT code (PAW, 480 eV, dipole correction) relaxed up to 6 Å on each side of the interface, and the same atoms of each slab alone, for up to three pairs of endings. The values are those of the pair with the highest work of separation less the cost of its two cuts, which is the potential's less what the bare slabs gain in DFT. Band edges are those of the unstrained bulk crystals in HSE06, plus any spin–orbit shift from r²SCAN in VASP, lined up by the atoms' potentials in each slab's middle, and followed to the interface along any field there.", "check_against_measurements": {"summary": "The valence offsets were compared with published measurements on 103 pairs, whatever face was measured, and the conduction offsets on 40, many of them derived from measured gaps. They were 0.91 and 0.93 eV off (root mean square). Half of the valence offsets were within 0.38 eV, but 19 missed by over 1 eV, and the worst by 3.9 eV. Sorted afterwards, those with a face that is said to be made neutral by a partly filled plane, or with a warning of a field, did no better than predicting no change, and those with a gap of over 6 eV were about 1.2 eV off. The work and the dipole are unchecked. About a fifth of the library was added after this comparison: most of its magnets, ordered alloys and semimetals, every crystal of over 24 atoms, and those with Pr, Nd or a noble gas.", "properties": {"valence offset": {"bar": "missed, with a mean error in a change of 0.92 eV, against a bar of 0.35 and 1.76 for predicting no change", "least_change_taken_as_resolved": "0.95 eV"}, "conduction offset": {"bar": "missed, with a mean error in a change of 0.70 eV, against a bar of 0.35 and 1.42 for predicting no change", "least_change_taken_as_resolved": "0.95 eV"}}}, "warnings": ["Only those faces of SrBr₂ that have small cells were tried, so it may have one of lower energy.", "Nothing tests how far the two crystals would react in time, or whether this interface could be grown. Other faces, endings or oxygen contents can give very different values."], "caution": "Some of these results are doubtful; see the notes after them.", "substrate": {"formula": "SrBr2", "space_group": "P4/n", "lattice_lengths_A": [11.598, 11.598, 7.085], "face": "(100)", "cells_in_the_ending": 1, "outer_planes_before_relaxing": "Br, Br at 0.9 Å, Sr₂ at 1.6 Å, Br₂ at 2.3 Å (the cut goes through a plane of Br₂, and leaves it partly filled, with Br)", "on_the_relaxed_bare_face": "each element's outermost atom lies at a depth of 0.0 Å for Br and 1.8 Å for Sr", "hse06_gap_eV": 5.51, "r2scan_rvv10_gap_without_spin_orbit_coupling_eV": 5.03, "spin_orbit_coupling_included": true, "bare_ionisation_energy_eV": 7.65, "bare_electron_affinity_eV": 2.14}, "film": {"formula": "YCuO2", "space_group": "P6_3/mmc", "lattice_lengths_A": [3.519, 3.519, 11.347], "face": "(10-10)", "cells_in_the_ending": 1, "outer_planes_before_relaxing": "CuO₂, Y₂ at 1.0 Å, CuO₂ at 2.0 Å", "on_the_relaxed_bare_face": "each element's outermost atom lies at a depth of 0.0 Å for O, 0.0 Å for Cu and 0.9 Å for Y", "note": "The lattice lengths are the unstrained crystal's, and the bare levels the strained film's.", "hse06_gap_eV": 3.93, "r2scan_rvv10_gap_without_spin_orbit_coupling_eV": 2.94, "spin_orbit_coupling_included": true, "bare_ionisation_energy_eV": 5.57, "bare_electron_affinity_eV": 1.65}, "fit": "2 cells of YCuO₂(10-10) on 1 of SrBr₂(100), with [1-210] along [001], in 82.2 Å² and 156 atoms; the film is strained by +2.2% and +0.7% in the plane and −1.4% along its normal", "values": {"valence_offset_eV": 1.08, "conduction_offset_eV": -0.5, "work_of_separation_J_per_m2": 0.98, "shortest_distance_across_A": 2.5, "interface_dipole_eV": -0.99, "alignment": "straddling (type I), with the lower conduction edge in YCuO₂ and the higher valence edge in YCuO₂"}, "standard_errors": {"work_of_separation_J_per_m2": 0.02, "interface_dipole_eV": 0.23}, "definitions": {"valence_offset_eV": "The film's valence edge less the substrate's.", "conduction_offset_eV": "The film's conduction edge less the substrate's.", "work_of_separation_J_per_m2": "The energy to part the interface into two relaxed slabs, with the film still strained.", "shortest_distance_across_A": "The shortest distance between an atom of the substrate and one of the film.", "interface_dipole_eV": "How far joining raises the film's levels against the substrate's, from where a common vacuum level puts them.", "standard_errors": "Rough allowances for tied endings, a field in a slab, charge in r²SCAN's bands or a semimetal's gap on the k-mesh. They aren't statistical, and leave out the method's own error."}, "search": ["the learned potential PET-MAD, with D3's dispersion, relaxed 30 placings of 3 pairs of endings, and has a work of separation of 1.01 J/m² for this one", "SrBr₂ ends, before relaxing and in one cell of its face, in Br, Br at 0.9 Å, Sr₂ at 1.6 Å, Br₂ at 2.3 Å (the cut goes through a plane of Br₂, and leaves it partly filled, with Br)", "YCuO₂ ends, before relaxing and in one cell of its face, in CuO₂, Y₂ at 1.0 Å, CuO₂ at 2.0 Å"], "other_endings": ["in the same DFT with SrBr₂ ending in another arrangement of the same planes, which ranks 0.00 J/m² behind: valence offset +1.07 eV, conduction offset −0.51 eV, dipole −0.89 eV and work of separation 0.97 J/m², with a bare ionisation energy of 7.54 eV for SrBr₂ and O–Sr nearest across (its joined cell's furthest atom, of Br, moved 4.43 Å; less sure, for a rearranged joined cell and a rearranged bare slab)", "in the same DFT with SrBr₂ ending in Br₂, Sr₂ at 0.6 Å, Br₂ at 1.4 Å, SrBr₂ at 2.4 Å, which ranks 0.01 J/m² behind: valence offset +1.09 eV, conduction offset −0.49 eV, dipole −0.54 eV and work of separation 1.01 J/m², with a bare ionisation energy of 7.20 eV for SrBr₂ and O–Sr nearest across (its joined cell's furthest atom, of Br, moved 0.46 Å)", "another pair of endings ties with the first, in this ranking or in the potential's alone, so its values could have come first"], "bonding": "shortest distance across 2.50 Å (O–Sr, the film's atom first); contacts within 1.17 times their covalent radii and 0.7 Å of both atoms' shortest: O–Sr 4.9 per nm² at 2.50–2.77 Å, Y–Br 4.9 per nm² at 2.87–3.36 Å", "structure": {"cell_A": [[7.085, 0.0, 0.0], [0.0, 11.598, 0.0], [0.0, 0.0, 56.0]], "symbols": "Br Br Sr Sr Br Br Sr Br Br Br Br Sr Sr Br Br Br Br Sr Sr Br Br Sr Br Br Br Br Sr Sr Br Br Br Br Sr Sr Br Br Sr Br Br Br Br Sr Sr Br Br Br Br Sr Sr Br Br Sr Br Br Br Br Sr Sr Br Br Cu O O Y Y Cu O O Cu O O Y Y Cu O O Cu O O Y Y Cu O O Cu O O Y Y Cu O O Cu O O Y Y Cu O O Cu O O Y Y Cu O O Cu O O Y Y Cu O O Cu O O Y Y Cu O O Cu O O Y Y Cu O O Cu O O Y Y Cu O O Cu O O Y Y Cu O O Cu O O Y Y Cu O O", "substrate_atoms": 60, "positions_from_the_learned_potential_A": [[3.37, 5.7, 7.43], [0.86, 10.4, 8.34], [5.08, 4.11, 9.29], [2.04, 7.85, 9.22], [4.65, 9.04, 9.97], [0.53, 2.47, 9.68], [6.34, 11.44, 10.71], [7.04, 5.95, 10.59], [3.47, 5.77, 11.1], [0.87, 9.15, 11.94], [4.28, 2.25, 11.65], [1.61, 3.85, 12.48], [5.32, 7.61, 12.73], [0.72, 1.02, 13.23], [4.51, 10.6, 13.33], [2.64, 6.89, 14.19], [6.33, 4.78, 14.23], [1.76, 9.88, 14.76], [5.32, 1.88, 14.92], [2.64, 3.35, 15.55], [6.33, 8.21, 15.62], [1.0, 5.8, 16.64], [0.0, 0.0, 16.64], [3.54, 0.0, 16.64], [6.33, 3.39, 17.66], [2.64, 8.25, 17.73], [5.32, 9.72, 18.36], [1.76, 1.72, 18.52], [6.33, 6.82, 19.05], [2.64, 4.71, 19.09], [4.45, 1.09, 19.99], [0.76, 10.58, 20.03], [5.32, 4.08, 20.56], [1.76, 7.68, 20.72], [4.45, 9.15, 21.35], [0.76, 2.41, 21.42], [6.08, 0.0, 22.44], [0.0, 5.8, 22.44], [3.54, 5.8, 22.44], [0.76, 9.18, 23.46], [4.45, 2.45, 23.53], [1.76, 3.92, 24.16], [5.32, 7.52, 24.32], [0.76, 1.02, 24.85], [4.45, 10.51, 24.89], [2.67, 6.88, 25.88], [6.36, 4.78, 25.85], [1.82, 9.85, 26.37], [5.39, 1.92, 26.55], [2.68, 3.43, 27.14], [6.34, 8.21, 27.14], [0.85, 5.84, 28.35], [0.15, 11.59, 28.28], [3.7, 11.59, 28.23], [6.18, 3.34, 29.34], [2.4, 8.34, 29.41], [5.44, 9.62, 29.75], [1.97, 1.9, 29.78], [5.92, 6.72, 30.65], [2.47, 4.83, 30.73], [5.77, 5.75, 48.52], [5.76, 7.56, 48.57], [5.77, 3.95, 48.57], [0.45, 8.47, 47.72], [0.45, 3.04, 47.72], [2.23, 11.55, 46.67], [2.22, 9.72, 46.77], [2.23, 1.78, 46.77], [0.45, 5.75, 45.72], [0.45, 7.59, 45.7], [0.45, 3.92, 45.7], [5.76, 8.7, 44.74], [5.77, 2.81, 44.74], [0.45, 11.55, 43.74], [0.45, 9.72, 43.74], [0.45, 1.78, 43.74], [5.76, 5.75, 42.73], [5.76, 7.58, 42.73], [5.77, 3.93, 42.72], [0.45, 8.65, 41.73], [0.45, 2.85, 41.73], [2.22, 11.55, 40.74], [2.22, 9.72, 40.74], [2.22, 1.78, 40.74], [0.45, 5.75, 39.72], [0.45, 7.58, 39.72], [0.45, 3.93, 39.72], [5.76, 8.65, 38.73], [5.77, 2.85, 38.73], [0.45, 11.55, 37.73], [0.45, 9.72, 37.73], [0.45, 1.78, 37.73], [5.77, 5.76, 36.68], [5.76, 7.59, 36.7], [5.77, 3.92, 36.72], [0.48, 8.65, 35.72], [0.42, 2.87, 35.72], [2.22, 11.57, 34.68], [2.22, 9.74, 34.65], [2.23, 1.82, 34.78], [0.45, 5.76, 33.85], [0.56, 7.6, 33.72], [0.35, 3.93, 33.71], [5.78, 8.56, 32.86], [5.76, 2.72, 32.6], [0.42, 11.54, 32.01], [0.26, 9.74, 31.83], [0.61, 1.75, 31.89], [2.23, 5.75, 48.52], [2.22, 7.56, 48.57], [2.22, 3.95, 48.57], [3.99, 8.47, 47.72], [3.99, 3.04, 47.72], [5.77, 11.55, 46.67], [5.76, 9.72, 46.77], [5.77, 1.78, 46.77], [3.99, 5.75, 45.72], [3.99, 7.59, 45.7], [4.0, 3.92, 45.7], [2.22, 8.7, 44.74], [2.22, 2.81, 44.74], [3.99, 11.55, 43.74], [3.99, 9.72, 43.74], [4.0, 1.78, 43.74], [2.22, 5.75, 42.73], [2.22, 7.58, 42.73], [2.22, 3.93, 42.72], [3.99, 8.65, 41.73], [4.0, 2.85, 41.73], [5.76, 11.55, 40.74], [5.76, 9.72, 40.74], [5.77, 1.78, 40.74], [3.99, 5.75, 39.72], [3.99, 7.58, 39.72], [4.0, 3.93, 39.72], [2.22, 8.65, 38.73], [2.22, 2.85, 38.73], [3.99, 11.55, 37.73], [3.99, 9.72, 37.73], [4.0, 1.78, 37.73], [2.22, 5.75, 36.68], [2.22, 7.59, 36.72], [2.22, 3.92, 36.7], [3.96, 8.65, 35.71], [4.02, 2.86, 35.73], [5.77, 11.54, 34.66], [5.77, 9.69, 34.77], [5.76, 1.78, 34.64], [4.0, 5.76, 33.85], [3.89, 7.59, 33.7], [4.1, 3.92, 33.74], [2.2, 8.82, 32.59], [2.23, 2.95, 32.88], [3.98, 11.6, 32.0], [4.15, 9.78, 31.88], [3.82, 1.8, 31.8]], "relaxed_positions_A": [[3.37, 5.7, 7.43], [0.86, 10.4, 8.34], [5.08, 4.11, 9.29], [2.04, 7.85, 9.22], [4.65, 9.04, 9.97], [0.53, 2.47, 9.68], [6.34, 11.44, 10.71], [7.04, 5.95, 10.59], [3.47, 5.77, 11.1], [0.87, 9.15, 11.94], [4.28, 2.25, 11.65], [1.61, 3.85, 12.48], [5.32, 7.61, 12.73], [0.72, 1.02, 13.23], [4.51, 10.6, 13.33], [2.64, 6.89, 14.19], [6.33, 4.78, 14.23], [1.76, 9.88, 14.76], [5.32, 1.88, 14.92], [2.64, 3.35, 15.55], [6.33, 8.21, 15.62], [1.0, 5.8, 16.64], [0.0, 0.0, 16.64], [3.54, 0.0, 16.64], [6.33, 3.39, 17.66], [2.64, 8.25, 17.73], [5.32, 9.72, 18.36], [1.76, 1.72, 18.52], [6.33, 6.82, 19.05], [2.64, 4.71, 19.09], [4.45, 1.09, 19.99], [0.76, 10.58, 20.03], [5.32, 4.08, 20.56], [1.76, 7.68, 20.72], [4.45, 9.15, 21.35], [0.76, 2.41, 21.42], [6.08, 0.0, 22.44], [0.0, 5.8, 22.44], [3.54, 5.8, 22.44], [0.76, 9.18, 23.46], [4.45, 2.45, 23.53], [1.76, 3.92, 24.16], [5.32, 7.52, 24.32], [0.76, 1.02, 24.85], [4.45, 10.51, 24.89], [2.66, 6.88, 25.86], [6.35, 4.78, 25.84], [1.83, 9.84, 26.38], [5.4, 1.92, 26.55], [2.67, 3.42, 27.13], [6.33, 8.22, 27.13], [0.84, 5.84, 28.36], [0.16, 11.6, 28.27], [3.71, 11.58, 28.23], [6.19, 3.32, 29.33], [2.37, 8.37, 29.4], [5.48, 9.65, 29.77], [1.98, 1.88, 29.79], [5.9, 6.73, 30.63], [2.47, 4.83, 30.72], [5.77, 5.76, 48.52], [5.76, 7.56, 48.57], [5.77, 3.95, 48.57], [0.45, 8.47, 47.72], [0.45, 3.04, 47.72], [2.23, 11.55, 46.67], [2.22, 9.73, 46.77], [2.23, 1.78, 46.77], [0.45, 5.76, 45.72], [0.45, 7.59, 45.7], [0.45, 3.92, 45.7], [5.76, 8.7, 44.74], [5.77, 2.81, 44.74], [0.45, 11.55, 43.74], [0.45, 9.73, 43.74], [0.45, 1.78, 43.74], [5.76, 5.76, 42.73], [5.76, 7.58, 42.72], [5.77, 3.93, 42.72], [0.45, 8.66, 41.73], [0.45, 2.86, 41.73], [2.22, 11.55, 40.74], [2.22, 9.73, 40.74], [2.22, 1.78, 40.74], [0.45, 5.76, 39.72], [0.45, 7.58, 39.72], [0.45, 3.93, 39.72], [5.76, 8.66, 38.73], [5.77, 2.86, 38.73], [0.45, 11.55, 37.73], [0.45, 9.73, 37.73], [0.45, 1.78, 37.73], [5.76, 5.76, 36.69], [5.76, 7.59, 36.7], [5.77, 3.92, 36.73], [0.47, 8.65, 35.72], [0.42, 2.87, 35.72], [2.22, 11.58, 34.67], [2.21, 9.75, 34.65], [2.23, 1.82, 34.78], [0.45, 5.76, 33.82], [0.56, 7.59, 33.72], [0.35, 3.93, 33.72], [5.77, 8.55, 32.86], [5.76, 2.7, 32.61], [0.42, 11.54, 31.99], [0.25, 9.74, 31.83], [0.61, 1.76, 31.89], [2.23, 5.76, 48.52], [2.22, 7.56, 48.57], [2.22, 3.95, 48.57], [3.99, 8.47, 47.72], [3.99, 3.04, 47.72], [5.77, 11.55, 46.67], [5.76, 9.73, 46.77], [5.77, 1.78, 46.77], [3.99, 5.76, 45.72], [3.99, 7.59, 45.7], [4.0, 3.92, 45.7], [2.22, 8.7, 44.74], [2.22, 2.81, 44.74], [3.99, 11.55, 43.74], [3.99, 9.73, 43.74], [4.0, 1.78, 43.74], [2.22, 5.76, 42.73], [2.22, 7.58, 42.72], [2.22, 3.93, 42.72], [3.99, 8.66, 41.73], [3.99, 2.86, 41.73], [5.76, 11.55, 40.74], [5.76, 9.73, 40.74], [5.77, 1.78, 40.74], [3.99, 5.76, 39.72], [3.99, 7.58, 39.72], [4.0, 3.93, 39.72], [2.22, 8.66, 38.73], [2.22, 2.86, 38.73], [3.99, 11.55, 37.73], [3.99, 9.73, 37.73], [4.0, 1.78, 37.73], [2.22, 5.76, 36.69], [2.22, 7.59, 36.72], [2.22, 3.92, 36.7], [3.96, 8.65, 35.71], [4.02, 2.87, 35.73], [5.77, 11.53, 34.65], [5.76, 9.69, 34.77], [5.76, 1.77, 34.65], [3.99, 5.76, 33.82], [3.88, 7.59, 33.71], [4.11, 3.93, 33.74], [2.2, 8.83, 32.59], [2.23, 2.96, 32.88], [3.97, 11.59, 31.98], [4.15, 9.78, 31.88], [3.82, 1.8, 31.8]], "largest_force_eV_per_A": 0.037}, "notes_on_the_results": {"warnings": ["SrBr₂'s bare levels, and so the dipole, are those of its partly filled plane, and may be far from a real surface's. So may the line-up, where the crystals hardly bond.", "In the slab of YCuO₂, the elements' potentials have shifted from the bulk's by amounts that differ by 0.26 eV, and their mean places its edges.", "The joined cell has rearranged, moving an atom of Br in SrBr₂ by 4.3 Å, and another search could end elsewhere.", "Alone, the slab of SrBr₂ has rearranged, moving an atom of Br by 1.2 Å. Its bare levels are that slab's, and the work is measured against it."]}, "run_times": ["structure search with the learned potential PET-MAD and D3 (156 atoms): 518 s on 16 vCPUs (AMD EPYC).", "r²SCAN+rVV10 potentials and edges of a bulk crystal in our DFT code, 2 runs (8 to 30 atoms): 6 to 19 s each on 16 vCPUs (AMD EPYC, Intel Xeon).", "HSE06 band edges of a bulk crystal in our DFT code (30 atoms): 23 s on 60 vCPUs (AMD EPYC).", "HSE06 band edges of a bulk crystal in our DFT code (8 atoms): 12 s on 16 vCPUs (AMD EPYC).", "r²SCAN+rVV10 relaxation of a slab in our DFT code, 7 runs (60 to 156 atoms): 50 to 537 s each on 16 vCPUs (AMD EPYC, Intel Xeon).", "r²SCAN+rVV10 single point of a slab in our DFT code, 7 runs (60 to 156 atoms): 30 to 356 s each on 16 vCPUs (AMD EPYC)."]}